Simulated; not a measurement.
{"film": "amorphous In–Ga–Zn oxide (In:Ga:Zn = 4:1:1)", "defect": "an oxygen vacancy", "series": "Oxygen vacancies in amorphous In–Ga–Zn oxide (In:Ga:Zn = 4:1:1), from site to site", "method": "Plane-wave PAW DFT in our DFT code, at the one k-point (¼, ¼, ¼) and at the film's own fixed lattice. r²SCAN found the structures, with the middle of a smooth cutoff at 330 eV in the searches and then at 540 eV. HSE06, DD-PBE0 and HISS are single points at those structures, at 510 eV. DD-PBE0 has 1/ε∞ = 0.257 of exact exchange, by the film's calculated ε∞, and HISS is a double range-separated hybrid. An even number of electrons was relaxed without spin, and then tested for a lower magnetic state in r²SCAN, but in the hybrids only at saddles with a narrow gap. \"HSE06, relaxed\" is no single point, but has each structure converged again in HSE06. At each charge DFT relaxed starting structures about the site, and for a full shell that stayed there a learned potential proposed more. The lowest form at the site was taken, which needn't be the lowest in the cell. Where hops were searched, it then settled, step by step, into any lower minimum that it reaches with its electrons kept, either over less than 0.2 eV or, if that minimum is no hop away, by a way no higher than its lowest hop. Values are for the settled form unless they say otherwise. A vacancy lies at that O site of the perfect film which is left over when all O are matched to those by the least movement, so it can move while trapped electrons stay on some of the same metals. An ionised one often settles at another site, and its main level then includes that move. Annealing, which wasn't done, would let an ionised one find lower sites and the glass close up further about it, and so raise its levels. A hop moves an O or H by over 1.5 Å to another site, or changes what an H is bonded to. It keeps any trapped electrons at every minimum and saddle on its way, and in r²SCAN has a barrier back of at least 0.15 eV. Its barrier is r²SCAN's highest saddle over the start, with no zero-point energy or correction for images. Where it has several, those within 0.1 eV of that one were tested too, and some lower ones, as where its prefactor is large. Its rate adds the waiting time over any of them that lengthens the wait by a quarter or more in some method. An untested one may still be the slowest. A rate is along that one way, and counts no time in any minimum but the start. A hop's end may fall further. A single hop may be undone, so these aren't the activation energies of diffusion. Climbing-image nudged elastic bands (NEBs) ran towards the likeliest neighbouring minima. A saddle was sought at each hump, and any that converged was relaxed down both sides, until saddles, or NEBs with no hump, joined the two ends, or a few rounds had run. The lowest hops found are given, with each sort of end in turn. Rates are from harmonic transition-state theory with quantum modes and no thermal expansion, times Skodje and Truhlar's tunnelling factor for a parabolic barrier. A prefactor is one saddle's rate divided by exp(−barrier/kT), so it includes the zero-point energy, which the barrier leaves out. Every method's rate has r²SCAN's prefactor, in which any other mode within 15 cm⁻¹ of zero counts as 15. The modes are the whole cell's, at the lower cutoff. Structures and charges are r²SCAN's. In, Ga and Zn count as bonded to O within 2.65, 2.35 and 2.5 Å, and to H within 2.45, 2.2 and 2.25. A bond to O is broken or made if it passes that by 0.15 Å on both sides. Coordinates are in Å from the O, the vacant site, the H or the middle of two H.", "film's_making": "The film is modelled by 7 cubic, periodic and stoichiometric cells of 174 atoms, with no surface and no hydrogen of their own. A learned potential cooled each from a melt, at 10 K/ps from 1,900 to 700 K, at no pressure. 1 more of this film's cells was dropped for beginning to crystallise. r²SCAN relaxed the cells to zero pressure, though a cube keeps a shear stress of about 1 GPa, and aged them: it put a vacancy (neutral, and +2) or a proton at each O, or a hydride beside each metal atom, relaxed, undid that and relaxed again, and kept any form that was over 0.04 eV lower with no O–O or metal–metal bond. A wider search can still find lower ones. A sputtered or ALD film isn't made so, and its structure may differ.", "known_errors": "At 34 sites r²SCAN's search was repeated with twice the effort and another seed. Of their 50 lowest barriers, 37 stayed within 0.05 eV. The rest moved by a median of 24%, and three several-fold, mostly as the defect began in another form. At the full cutoff and with opposite finite differences, 12 hops' r²SCAN prefactors moved by 0.08 of a decade (root mean square; 20%), but the harmonic approximation itself wasn't tested. Converged again in cells eight times as large, in r²SCAN at the lower cutoff, 61 barriers moved by 0.10 eV (root mean square; 12% of their mean), and most where the defect rearranges the film widely. Nine more had saddles whose filled level lay over r²SCAN's conduction edge or within 0.3 eV of it, and at least four of those ionised. Even with their electrons kept at the defect, the nine fell by 25% on average (17% in HSE06 at those structures), and two by over 75%. At the same structures, 31 r²SCAN barriers differed in VASP by 0.05 eV (root mean square; 6%). Against the RPA at the same structures, 36 barriers of defects with H were on average 12% lower in r²SCAN, and 7 to 8% in HSE06 and DD-PBE0, while HISS's scattered by 12%. For 24 of bare vacancies, the root mean square difference was 5% in HSE06 and DD-PBE0, 10% in r²SCAN and 14% in HISS. ", "lab_check": "We found no measured barrier or rate that is known to be this defect's, so these values are unchecked. Models of films' anneals and transistors' drift that were built on like calculations have missed their tests against measurements.", "cell": {"atoms": "In48 Ga12 Zn12 O102", "side_Å": 13.23, "film's_density_g/cm³": 6.37}, "site": "cell 2, site 167 (In2Ga), an O that was chosen at random, apart from its cell's others", "charges": [{"charge": "+2", "start": {"vacant_O_site_in_the_perfect_film": {"its_metals_(and_how_many_O_each_has)": "Ga at 1.89 Å (5 O), In at 2.07 Å (5 O), In at 2.12 Å (6 O)", "Bader_charge_e": -1.28, "electron's_potential_energy_over_the_mean_at_O_eV": -0.02}}, "search": "13 relaxations at neighbouring places, 28 NEBs and 34 saddles", "hops": [{"hop": "the vacancy moves", "saddles_on_the_way": 2, "at_the_highest": "a rearrangement on the way", "film's_change": {"furthest_move": "O by 1.61 Å", "move_over_0.5_Å": "4 O", "bonds_broken": "1 In–O and 1 Zn–O", "bonds_made": "2 In–O and 1 Ga–O"}, "saddle": {"its_unstable_mode_moves_most": "O", "moving_O's_metals": "In at 2.04 Å (4 O), In at 2.12 Å (6 O), Ga at 2.31 Å (5 O)", "atoms_within_3.5_Å_of_the_moving_O_xyz": "O 0.00 0.00 0.00; In 1.99 0.43 0.08; In -0.99 -1.87 -0.01; Ga -0.78 0.67 2.07; O -2.02 -0.62 1.47; In -1.17 0.60 -2.50; O -2.32 -0.83 -1.46; O -0.86 2.42 1.53; O 2.68 -0.74 -1.47; O 2.01 2.47 0.23; O -2.06 2.15 -1.23; O 0.94 -2.94 1.25; O 0.96 1.13 3.03; O 0.12 -3.15 -1.43", "imaginary_wavenumber_cm⁻¹": 158}, "end": {"metals_about_the_emptied_site": "In4"}, "end_over_the_start_eV": {"r²SCAN": 0.2, "HSE06": 0.21, "DD-PBE0": 0.21, "HISS": 0.24, "HSE06, relaxed": 0.21}, "barrier_eV": {"r²SCAN": 0.54, "HSE06": 0.61, "DD-PBE0": 0.62, "HISS": 0.74, "HSE06, relaxed": 0.59}, "barrier's_range_across_methods": {"eV": 0.2, "percent_of_their_mean": 32}, "zero-point_change_eV": -0.02, "rates": {"100 °C": {"prefactor_THz": 5.3, "log10_of_the_rate_per_second": {"r²SCAN": 5.4, "HSE06": 4.5, "DD-PBE0": 4.4, "HISS": 2.7, "HSE06, relaxed": 4.7}, "range_in_decades": 2.7}, "250 °C": {"prefactor_THz": 4.9, "log10_of_the_rate_per_second": {"r²SCAN": 7.4, "HSE06": 6.8, "DD-PBE0": 6.7, "HISS": 5.5, "HSE06, relaxed": 7.0}, "range_in_decades": 1.9}, "400 °C": {"prefactor_THz": 4.7, "log10_of_the_rate_per_second": {"r²SCAN": 8.6, "HSE06": 8.1, "DD-PBE0": 8.0, "HISS": 7.1, "HSE06, relaxed": 8.2}, "range_in_decades": 1.5}}}, {"hop": "the vacancy moves", "saddles_on_the_way": 2, "film's_change": {"furthest_move": "O by 1.85 Å", "move_over_0.5_Å": "7 O, 1 In and 1 Ga", "bonds_broken": "5 In–O, 1 Ga–O and 1 Zn–O", "bonds_made": "6 In–O and 1 Ga–O"}, "saddle": {"its_unstable_mode_moves_most": "O", "moving_O's_metals": "Ga at 1.82 Å (4 O), In at 2.10 Å (6 O), In at 2.35 Å (5 O)", "atoms_within_3.5_Å_of_the_moving_O_xyz": "O 0.00 0.00 0.00; Ga 0.59 1.05 1.37; In 0.29 -1.91 -0.83; In -1.83 1.09 -1.00; O -0.68 -0.82 -2.53; O 0.68 2.73 0.68; O -0.36 0.53 2.83; O -0.21 -2.62 1.26; In -1.52 -1.23 2.19; O -2.80 -0.75 -0.93; O -0.64 2.39 -2.16; O -2.39 2.18 0.63", "imaginary_wavenumber_cm⁻¹": 73}, "end": {"metals_about_the_emptied_site": "In3Ga"}, "end_over_the_start_eV": {"r²SCAN": 0.1, "HSE06": 0.16, "DD-PBE0": 0.16, "HISS": 0.24, "HSE06, relaxed": 0.16}, "barrier_eV": {"r²SCAN": 1.18, "HSE06": 1.27, "DD-PBE0": 1.27, "HISS": 1.33, "HSE06, relaxed": 1.28}, "barrier's_range_across_methods": {"eV": 0.16, "percent_of_their_mean": 12}, "zero-point_change_eV": -0.02, "rates": {"100 °C": {"prefactor_THz": 10.0, "log10_of_the_rate_per_second": {"r²SCAN": -2.9, "HSE06": -4.1, "DD-PBE0": -4.1, "HISS": -5.0, "HSE06, relaxed": -4.2}, "range_in_decades": 2.1}, "250 °C": {"prefactor_THz": 9.8, "log10_of_the_rate_per_second": {"r²SCAN": 1.6, "HSE06": 0.8, "DD-PBE0": 0.8, "HISS": 0.1, "HSE06, relaxed": 0.7}, "range_in_decades": 1.5}, "400 °C": {"prefactor_THz": 9.8, "log10_of_the_rate_per_second": {"r²SCAN": 4.2, "HSE06": 3.5, "DD-PBE0": 3.5, "HISS": 3.0, "HSE06, relaxed": 3.4}, "range_in_decades": 1.2}}}, {"hop": "the vacancy moves", "saddles_on_the_way": 2, "film's_change": {"furthest_move": "O by 2.34 Å", "move_over_0.5_Å": "8 O, 2 In, 2 Zn and 1 Ga", "bonds_broken": "3 In–O and 1 Zn–O", "bonds_made": "3 In–O, 1 Ga–O and 2 Zn–O"}, "saddle": {"its_unstable_mode_moves_most": "O", "moving_O's_metals": "In at 2.03 Å (4 O), In at 2.05 Å (5 O), In at 2.49 Å (6 O)", "atoms_within_3.5_Å_of_the_moving_O_xyz": "O 0.00 0.00 0.00; In -0.13 0.89 -1.82; In 0.49 -1.93 0.49; In 0.63 0.60 2.34; O -1.02 1.69 1.74; O -0.32 -1.27 2.33; Ga -2.53 0.98 0.67; O 0.76 2.59 -1.07; O -1.23 -2.82 -0.46; O -2.12 2.24 -0.60; O 1.54 -2.56 -1.27; O 1.10 -0.20 -3.14; In -0.59 3.36 0.45", "imaginary_wavenumber_cm⁻¹": 120}, "end": {"metals_about_the_emptied_site": "In3Zn"}, "end_over_the_start_eV": {"r²SCAN": 0.02, "HSE06": 0.04, "DD-PBE0": 0.05, "HISS": 0.16, "HSE06, relaxed": 0.05}, "barrier_eV": {"r²SCAN": 1.3, "HSE06": 1.37, "DD-PBE0": 1.37, "HISS": 1.52, "HSE06, relaxed": 1.29}, "barrier's_range_across_methods": {"eV": 0.22, "percent_of_their_mean": 16}, "zero-point_change_eV": -0.03, "rates": {"100 °C": {"prefactor_THz": 9.3, "log10_of_the_rate_per_second": {"r²SCAN": -4.6, "HSE06": -5.5, "DD-PBE0": -5.5, "HISS": -7.5, "HSE06, relaxed": -4.5}, "range_in_decades": 3.0}, "250 °C": {"prefactor_THz": 8.5, "log10_of_the_rate_per_second": {"r²SCAN": 0.4, "HSE06": -0.2, "DD-PBE0": -0.3, "HISS": -1.7, "HSE06, relaxed": 0.5}, "range_in_decades": 2.2}, "400 °C": {"prefactor_THz": 8.1, "log10_of_the_rate_per_second": {"r²SCAN": 3.2, "HSE06": 2.7, "DD-PBE0": 2.6, "HISS": 1.5, "HSE06, relaxed": 3.2}, "range_in_decades": 1.7}}}]}, {"charge": "0", "start": {"vacant_O_site_in_the_perfect_film": {"its_metals_(and_how_many_O_each_has)": "Ga at 1.89 Å (5 O), In at 2.07 Å (5 O), In at 2.12 Å (6 O)", "Bader_charge_e": -1.28, "electron's_potential_energy_over_the_mean_at_O_eV": -0.02}, "trapped_electrons": {"of_the_highest_filled_level": "In with 5 O has 20% (and gains 0.59 e), In with 4 O has 17% (and gains 0.47 e)", "closest_of_those_metals": "In–In at 2.94 Å, against 3.81 in the perfect film"}}, "search": "14 relaxations at neighbouring places, 21 NEBs and 22 saddles", "ionising": "It can give electrons to the conduction band. In r²SCAN the lowest such way found has its top 0.72 eV over the start. That is only an upper bound, and has no rate, since the band lies well over its true edge at this k-point. That way is lower than any hop that was found at this charge, so in r²SCAN it would probably ionise first.", "hops": [{"hop": "the vacancy moves", "saddles_on_the_way": 5, "at_the_highest": "a rearrangement on the way", "film's_change": {"furthest_move": "O by 3.30 Å", "move_over_0.5_Å": "6 O, 2 Ga and 2 In", "bonds_broken": "4 In–O, 1 Ga–O and 1 Zn–O", "bonds_made": "2 In–O, 2 Ga–O and 2 Zn–O"}, "saddle": {"its_unstable_mode_moves_most": "O", "moving_O's_metals": "In at 2.04 Å (4 O), In at 2.17 Å (6 O), In at 2.18 Å (6 O)", "atoms_within_3.5_Å_of_the_moving_O_xyz": "O 0.00 0.00 0.00; In 1.14 -1.56 -0.65; In -0.09 0.98 1.93; In -1.68 1.19 -0.71; O -2.27 0.43 1.35; O -0.64 2.66 0.62; O -0.10 -1.10 2.61; Ga -1.84 -1.33 1.72; O -0.18 -2.12 -2.26; O -0.78 2.03 -2.43; In 2.98 0.83 -1.36; O 2.24 -2.32 1.03; O -2.90 -0.23 -1.79", "imaginary_wavenumber_cm⁻¹": 117}, "end": {"trapped_electrons": {"of_the_highest_filled_level": "In with 4 O has 19% (and gains 0.56 e), In with 5 O has 18% (and gains 0.50 e)", "closest_of_those_metals": "In–In at 2.93 Å, against 3.41 in the perfect film"}, "metals_about_the_emptied_site": "In3"}, "end_over_the_start_eV": {"r²SCAN": -0.61, "HSE06": -0.68, "DD-PBE0": -0.68, "HISS": -0.74, "HSE06, relaxed": -0.67}, "barrier_eV": {"r²SCAN": 1.26, "HSE06, relaxed": 1.51}, "barrier's_range_across_methods": {"eV": 0.26, "percent_of_their_mean": 18}, "zero-point_change_eV": -0.07, "notes": ["At the saddle, in HSE06, DD-PBE0 and HISS, the electrons lie in the conduction band, so there is no value.", "At the saddle, in r²SCAN and relaxed HSE06, the highest filled level lies over the conduction edge or within 0.3 eV of it, so in a larger cell the band may take its electrons.", "At the saddle, in HSE06, DD-PBE0 and HISS, two electrons are unpaired, though the structure was found without spin.", "At the saddle, the program warns of gap_may_close in HSE06, DD-PBE0, HISS and relaxed HSE06."]}]}], "note_on_the_runs": "A run of rough relaxations has up to four, with the time of all and the steps of the longest.", "run_times": ["rough r²SCAN relaxations of a search, in our DFT code, 8 runs (173 atoms): 70 to 524 s each on 8 vCPUs (AMD EPYC).", "rough r²SCAN bands, with their saddles and descents, in our DFT code, 49 runs (173 atoms): 142 to 2,771 s each on 8 vCPUs (AMD EPYC).", "r²SCAN saddle search and single point, in our DFT code, 5 runs (173 atoms): 321 to 590 s each on 8 vCPUs (AMD EPYC).", "single points in HSE06, DD-PBE0, HISS, with the search for lower states, in our DFT code, 8 runs (173 atoms): 40 to 265 s each on one H200.", "HSE06 saddle search and single point, in our DFT code, 4 runs (173 atoms): 36 to 62 s each on one H200.", "r²SCAN relaxation and single point, in our DFT code, 4 runs (173 atoms): 224 to 317 s each on 8 vCPUs (AMD EPYC).", "HSE06 relaxation and single point, in our DFT code, 4 runs (173 atoms): 24 to 28 s each on one H200.", "the whole cell's rough r²SCAN force constants, by finite differences, in our DFT code, 6 runs (173 atoms): 188 to 223 s each on one H200.", "the whole cell's rough r²SCAN force constants, by finite differences, in our DFT code (173 atoms): 244 s on one H100.", "single points in r²SCAN, HSE06, DD-PBE0, HISS, with the search for lower states, in our DFT code, 4 runs (173 atoms): 47 to 290 s each on one H100."]}